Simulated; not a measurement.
{"film": "amorphous Ga–Zn oxide (Ga:Zn = 1:2)", "defect": "an oxygen vacancy", "series": "Oxygen vacancies in amorphous Ga–Zn oxide (Ga:Zn = 1:2), from site to site", "method": "Plane-wave PAW DFT in our DFT code, at the one k-point (¼, ¼, ¼) and at the film's own fixed lattice. r²SCAN found the structures, with the middle of a smooth cutoff at 330 eV in the searches and then at 540 eV. HSE06, DD-PBE0 and HISS are single points at those structures, at 510 eV. DD-PBE0 has 1/ε∞ = 0.302 of exact exchange, by the film's calculated ε∞, and HISS is a double range-separated hybrid. An even number of electrons was relaxed without spin, and then tested for a lower magnetic state in r²SCAN, but in the hybrids only at saddles with a narrow gap. \"HSE06, relaxed\" is no single point, but has each structure converged again in HSE06. At each charge DFT relaxed starting structures about the site, and for a full shell that stayed there a learned potential proposed more. The lowest form at the site was taken, which needn't be the lowest in the cell. Where hops were searched, it then settled, step by step, into any lower minimum that it reaches with its electrons kept, either over less than 0.2 eV or, if that minimum is no hop away, by a way no higher than its lowest hop. Values are for the settled form unless they say otherwise. A vacancy lies at that O site of the perfect film which is left over when all O are matched to those by the least movement, so it can move while trapped electrons stay on some of the same metals. An ionised one often settles at another site, and its main level then includes that move. Annealing, which wasn't done, would let an ionised one find lower sites and the glass close up further about it, and so raise its levels. A hop moves an O or H by over 1.5 Å to another site, or changes what an H is bonded to. It keeps any trapped electrons at every minimum and saddle on its way, and in r²SCAN has a barrier back of at least 0.15 eV. Its barrier is r²SCAN's highest saddle over the start, with no zero-point energy or correction for images. Where it has several, those within 0.1 eV of that one were tested too, and some lower ones, as where its prefactor is large. Its rate adds the waiting time over any of them that lengthens the wait by a quarter or more in some method. An untested one may still be the slowest. A rate is along that one way, and counts no time in any minimum but the start. A hop's end may fall further. A single hop may be undone, so these aren't the activation energies of diffusion. Climbing-image nudged elastic bands (NEBs) ran towards the likeliest neighbouring minima. A saddle was sought at each hump, and any that converged was relaxed down both sides, until saddles, or NEBs with no hump, joined the two ends, or a few rounds had run. The lowest hops found are given, with each sort of end in turn. Rates are from harmonic transition-state theory with quantum modes and no thermal expansion, times Skodje and Truhlar's tunnelling factor for a parabolic barrier. A prefactor is one saddle's rate divided by exp(−barrier/kT), so it includes the zero-point energy, which the barrier leaves out. Every method's rate has r²SCAN's prefactor, in which any other mode within 15 cm⁻¹ of zero counts as 15. The modes are the whole cell's, at the lower cutoff. Structures and charges are r²SCAN's. In, Ga and Zn count as bonded to O within 2.65, 2.35 and 2.5 Å, and to H within 2.45, 2.2 and 2.25. A bond to O is broken or made if it passes that by 0.15 Å on both sides. Coordinates are in Å from the O, the vacant site, the H or the middle of two H.", "film's_making": "The film is modelled by 7 cubic, periodic and stoichiometric cells of 156 atoms, with no surface and no hydrogen of their own. A learned potential cooled each from a melt, at 30 K/ps from 1,900 to 700 K, at no pressure. Most compositions were cooled more slowly, but those like this one then tend to crystallise. 1 more of this film's cells was dropped for beginning to crystallise. r²SCAN relaxed the cells to zero pressure, though a cube keeps a shear stress of about 1 GPa, and aged them: it put a vacancy (neutral, and +2) or a proton at each O, or a hydride beside each metal atom, relaxed, undid that and relaxed again, and kept any form that was over 0.04 eV lower with no O–O or metal–metal bond. A wider search can still find lower ones. A sputtered or ALD film isn't made so, and its structure may differ.", "known_errors": "At 34 sites r²SCAN's search was repeated with twice the effort and another seed. Of their 50 lowest barriers, 37 stayed within 0.05 eV. The rest moved by a median of 24%, and three several-fold, mostly as the defect began in another form. At the full cutoff and with opposite finite differences, 12 hops' r²SCAN prefactors moved by 0.08 of a decade (root mean square; 20%), but the harmonic approximation itself wasn't tested. Converged again in cells eight times as large, in r²SCAN at the lower cutoff, 61 barriers moved by 0.10 eV (root mean square; 12% of their mean), and most where the defect rearranges the film widely. Nine more had saddles whose filled level lay over r²SCAN's conduction edge or within 0.3 eV of it, and at least four of those ionised. Even with their electrons kept at the defect, the nine fell by 25% on average (17% in HSE06 at those structures), and two by over 75%. At the same structures, 31 r²SCAN barriers differed in VASP by 0.05 eV (root mean square; 6%). Against the RPA at the same structures, 36 barriers of defects with H were on average 12% lower in r²SCAN, and 7 to 8% in HSE06 and DD-PBE0, while HISS's scattered by 12%. For 24 of bare vacancies, the root mean square difference was 5% in HSE06 and DD-PBE0, 10% in r²SCAN and 14% in HISS. ", "lab_check": "We found no measured barrier or rate that is known to be this defect's, so these values are unchecked. Models of films' anneals and transistors' drift that were built on like calculations have missed their tests against measurements.", "cell": {"atoms": "Ga24 Zn48 O84", "side_Å": 12.62, "film's_density_g/cm³": 5.14}, "site": "cell 7, site 140 (GaZn2), an O that was chosen at random, apart from its cell's others", "note_on_the_runs": "A run of rough relaxations has up to four, with the time of all and the steps of the longest.", "run_times": ["rough r²SCAN relaxations of a search, in our DFT code, 7 runs (155 atoms): 169 to 1,044 s each on 4 vCPUs (AMD EPYC, Intel Xeon).", "rough r²SCAN bands, with their saddles and descents, in our DFT code, 45 runs (155 atoms): 124 to 3,179 s each on 4 vCPUs (AMD EPYC, Intel Xeon).", "rough r²SCAN bands, with their saddles and descents, in our DFT code, 3 runs (155 atoms): 140 to 347 s each on 8 vCPUs (AMD EPYC, Intel Xeon).", "r²SCAN saddle search and single point, in our DFT code, 5 runs (155 atoms): 179 to 453 s each on 8 vCPUs (AMD EPYC, Intel Xeon).", "single points in HSE06, DD-PBE0, HISS, with the search for lower states, in our DFT code, 8 runs (155 atoms): 38 to 98 s each on one H100.", "HSE06 saddle search and single point, in our DFT code, 4 runs (155 atoms): 25 to 83 s each on one H100.", "r²SCAN relaxation and single point, in our DFT code, 4 runs (155 atoms): 141 to 681 s each on 8 vCPUs (AMD EPYC, Intel Xeon).", "HSE06 relaxation and single point, in our DFT code, 4 runs (155 atoms): 21 to 32 s each on one H100.", "the whole cell's rough r²SCAN force constants, by finite differences, in our DFT code, 8 runs (155 atoms): 142 to 165 s each on one H100.", "single points in r²SCAN, HSE06, DD-PBE0, HISS, with the search for lower states, in our DFT code, 5 runs (155 atoms): 37 to 42 s each on one H100."]}